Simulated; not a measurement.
{"property": "local vibrational modes of a defect", "host": "silicon", "formula": "Si", "defect": "Au on a site of Si paired with an interstitial F", "symbol": "Au_Si–F_i", "charge": "-1", "space_group_of_the_host": "Fd-3m", "series": ["Local modes of an interstitial F paired with another defect, in silicon", "Local modes of Au_Si–F_i in silicon, by charge", "Local modes of Au_Si–F_i(-1) across hosts"], "method": "Every value is calculated by DFT, and not measured, in the plane-wave PAW program VASP 6.6.1, and is in the meta-GGA r²SCAN unless it's under another method's name. The cell has 216 sites, on the lattice of r²SCAN in our DFT code, with one mean-value k-point, a cutoff of 500 eV and the PAW files Au_sv_GW, F_GW_new and Si. Its charge has a uniform background, and its forces no correction for that. Each run began with a rough one in PBEsol, from neutral atoms, whose mismatch in charge can set off a BRMIX warning there. The form and spin that it starts from were the lowest at this charge in HSE06, in a search of many sites, shapes and spins in our DFT code, on an earlier build, in which this charge is stable for some Fermi levels. That leaves out states whose carrier spreads into the host's bands. Such a search misses a lower form in about 4% of cases. r²SCAN relaxed that start, and moved the light atom (F#1) by ±0.02 Å along three axes. The other force constants began as the perfect supercell's in r²SCAN, with guessed springs for new bonds. Those that a local mode needs were then calculated, by further moves along it, until at least 95% of it lay along calculated moves. That analysis is by our own code. To compare methods, r²SCAN, the screened hybrid HSE06 and the GGAs PBEsol and RPBE were each set to relax the defect in a cell of 64 sites with one k-point, and to move it there along the highest of those modes, up to three (only the highest of a degenerate set), allowing for a small change in their shape. All keep that one lattice. Each method's own would change its values. There is no dispersion term, spin–orbit coupling, temperature or zero-point expansion of the lattice.", "lab_check": "For modes of heavier atoms, r²SCAN passed a check against 45 measured lines in semiconductors, with none in an oxide. It found no mode for one. Its harmonic values of the rest were 2.0% off on average and 9% at worst, and its changes between defects in one host were 8% off, with the right sign in 269 of the 270 that were over 3%. HSE06 was about 2% off, and PBEsol and RPBE 3 to 4% too low. Over both H and heavier atoms, 45 isotope shifts were 4.6% off. Most of the measured lines were read in abstracts, reviews and tables, and no mode in a gap of the host's bands was among them.", "known_error": "In four defects in silicon, a 2×2×2 k-mesh changed the local modes in this cell by at most 1.3%. But it changed the two of H beside Pt by 6% and 25%, and H beside Ag didn't converge on it, so a defect with a deep level and a soft bond can be much further off. Harder PAW files at 950 eV changed 115 defects' modes by 0.5% on average and 7% at most. Moving every atom changed three defects' by at most 0.2%. A mode near a band's edge can count as local in one cell and not in another, and one can be missed if it's weakly localised, above all in a gap, or if it lies mostly on a displaced neighbour. Under 1,000 cm⁻¹ HSE06's values, which come from its forces, are now and then rough. ", "definitions": "A local mode here lies outside the perfect crystal's phonon bands (over 1% above their top, or in a gap and 2.5% clear of them), and has at least 30% of its kinetic energy on the light atoms and their neighbours. The defect's other atoms may have modes of their own, which are given apart, and only where they were calculated and lie over 2% above the bands. The point group is that of the atoms within about 3 Å of the defect, to 0.05 Å. Modes that it makes degenerate are given as one, at their mean, since the cell's shape and its k-points can split them, and can lower the point group too. Wavenumbers are harmonic unless they're called anharmonic, and are for each element's commonest isotope. Whether a mode shows in infrared absorption or Raman scattering isn't calculated. A light atom's force constants and own wavenumbers are with every other atom held, along its three principal axes, and aren't lines of a spectrum. Its quartiles are those of the wavenumbers among which its kinetic energy along that axis is shared once all atoms move. Inside the host's bands these are rough, since they rest mostly on the perfect crystal's force constants, and are no sharp lines. A small v is a vacancy.", "structure_in_r²SCAN": {"shape": "One F lies between the sites, with 1 Si at 1.63 Å. One Au lies 0.96 Å from a 4-fold site of Si, with 3 Si at 2.34 to 2.43 Å and 1 F at 2.46 Å. Those two atoms are 2.46 Å apart.", "point_group": "C1, but within 0.15 Å of Cs", "atoms_Å": {"F#1": "0.000 0.000 0.000", "Si#2": "0.321 -1.115 -1.143", "Au#3": "-2.092 0.916 0.901"}, "largest_force_left_eV/Å": 0.008}, "electrons_in_r²SCAN": {"net_spin_μB": 1, "moments_in_the_atoms'_spheres_μB": {"Au#3": 0.09}, "least_gap_within_one_spin_at_the_k_point_eV": 0.47, "energies_of_other_net_spins_above_it_unrelaxed_with_64_sites_and_one_k_point_eV": {"3 μB": 0.85}}, "top_of_the_host's_phonon_bands_in_r²SCAN": "519 cm⁻¹, from the force constants of a perfect cell of 216 sites.", "local_modes": [{"r²SCAN_wavenumber_cm⁻¹": 787, "degeneracy": 1, "lies": "52% above the host's phonon bands", "motion": "It mainly stretches Si#2–F#1.", "shares_of_its_kinetic_energy": {"F#1": 0.62, "Si#2": 0.38}, "moves_for_a_longest_of_1": {"F#1": "-0.28 0.67 0.69", "Si#2": "0.10 -0.44 -0.46"}, "changes_of_bonds_with_those_moves": {"F#1–Si#2": 1.64}, "direction_of_F#1's_move": "16° from a ⟨110⟩ direction", "isotopes_in_r²SCAN": [{"change": "³⁰Si in place of ²⁸Si at Si#2", "wavenumber_cm⁻¹": 778, "shift_cm⁻¹": -10.0}], "by_method_with_64_sites_and_one_k_point_cm⁻¹": {"r²SCAN": 782, "HSE06": 801, "PBEsol": 738, "RPBE": 742}, "methods'_range_as_%_of_their_mean": 8.1}], "light_atoms_in_r²SCAN": [{"atom": "F#1", "neighbours_Å": {"Si#2": 1.629}, "principal_axes": [{"axis": "-0.32 0.66 0.68", "force_constant_eV/Å²": 28.6, "own_wavenumber_cm⁻¹": 640, "quartiles_cm⁻¹": [290, 790, 790]}, {"axis": "0.95 0.20 0.25", "force_constant_eV/Å²": 2.54, "own_wavenumber_cm⁻¹": 191, "quartiles_cm⁻¹": [110, 160, 260]}, {"axis": "-0.03 -0.72 0.69", "force_constant_eV/Å²": 1.16, "own_wavenumber_cm⁻¹": 129, "quartiles_cm⁻¹": [60, 60, 160]}]}], "bonds_by_method_with_64_sites_and_one_k_point_Å": {"F#1–Si#2": {"r²SCAN": 1.631, "HSE06": 1.624, "PBEsol": 1.649, "RPBE": 1.651}}, "host_crystal": {"primitive_cell_Å": ["0.0000 2.7221 -2.7221", "-2.7221 -2.7221 0.0000", "0.0000 2.7221 2.7221"], "supercell_matrices": {"216 sites": [[-3, -6, -3], [-3, 0, 3], [-3, 0, -3]], "64 sites": [[-2, -4, -2], [-2, 0, 2], [-2, 0, -2]]}}, "run_times": ["r²SCAN relaxation, force constants and local modes, in VASP, in the main cell (217 atoms): 5,820 s on 32 vCPUs (AMD EPYC).", "r²SCAN relaxation and displacements, in VASP, in the small cell (65 atoms): 1,005 s on 16 vCPUs (AMD EPYC).", "HSE06 relaxation and displacements, in VASP, in the small cell (65 atoms): 1,059 s on 32 vCPUs (Intel Xeon).", "PBEsol relaxation and displacements, in VASP, in the small cell (65 atoms): 393 s on 16 vCPUs (Intel Xeon).", "RPBE relaxation and displacements, in VASP, in the small cell (65 atoms): 457 s on 16 vCPUs (Intel Xeon).", "r²SCAN single point at another spin, in VASP, in the small cell (65 atoms): 136 s on 16 vCPUs (Intel Xeon)."]}